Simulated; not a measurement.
{"property": "segregation of a dopant, solute or vacancy to a planar fault", "host": "ZnSe", "host_structure": "zinc-blende", "fault": "coherent twin boundary on (1 1 1)", "guest": "Ga on a site of Zn, at a charge of +1", "series": ["Guests on sites of Zn at the coherent twin boundary on (1 1 1) in zinc-blende ZnSe"], "definition": "A segregation energy is that of the cell with the guest at a site, less that with it at the reference, 7.8 Å from the fault's middle. A negative one means that the fault binds the guest. The twin is a rotated one, which keeps the crystal's polarity. The cell has a uniform background of opposite charge, and no free carriers. The record is for this charge alone, which needn't be the stable one. The fault is polar: in r²SCAN an electron's potential energy steps by +0.006 eV across it, as the height rises towards the cation face. So a positive guest lies 0.006 eV higher anywhere below the fault, until free carriers screen the step. Its energies are shifted to count from the crystal on the other side, with the repeated cell's own field taken out. Every method takes r²SCAN's step, so they agree more than they otherwise would.", "method": "r²SCAN, with plane waves and PAW, in a fixed periodic cell of 240 sites, in which the faults lie 16 Å apart and the guest 13.9 Å from its images. The learned potential PET-MAD, which knows no charge, relaxed 20 starts, with the guest or its neighbours pushed off each site. r²SCAN relaxed every atom, from each ideal site, shaken and without symmetry. The plane waves faded out smoothly about a cutoff of 450 eV, with Gaussian smearing of 0.01 eV, and energies are taken to zero width. The k-mesh was 2×2×1, shifted off Γ. The DFT code's search for lower electronic states ran on each final structure, and included magnetic ones. HSE06 and PBEsol repeated the main sites as single points on r²SCAN's structures, at 300 and 300 eV. The structures were scaled by 0.994 for PBEsol, which brings the pure host to that functional's own volume. There is no spin–orbit coupling, and no vibration or temperature. Neighbours are listed out to 2.99 Å, or to 1.22 times the nearest one's distance if that is more.", "known_errors": "No segregation energy has been checked against a measurement. Wider or longer cells moved ten guests' energies by 0.003 eV (3%) on average, and at most by 0.019. A search with about three times the starts, and harder shakes, changed one of 32 cases drawn at random by over 0.01 eV: an interstitial H, by 0.08. None of those guests had a lone pair.", "segregation_energy_on_the_site_nearest_the_fault's_middle_eV": {"r2SCAN": 0.006, "HSE06": 0.008, "PBEsol": 0.005}, "agreement": "Every method is within 0.01 of zero.", "lowest_site_near_the_fault": {"height_ang": 2.05, "segregation_energy_eV": {"r2SCAN": -0.003, "HSE06": -0.003, "PBEsol": -0.003}}, "sites": [{"height_ang": -1.23, "segregation_energy_eV": {"r2SCAN": 0.006, "HSE06": 0.008, "PBEsol": 0.005}, "r2SCAN": {"without_the_guest": {"stacking": "hexagonal", "neighbours_ang": "4 Se at 2.456", "bader_charge_e": 0.84}, "neighbours_ang": "4 Se at 2.436", "move_off_the_site_ang": 0.0, "bader_charge_e": 1.11, "gap_on_a_mesh_that_misses_the_band_edges_eV": 2.22}}, {"height_ang": 2.05, "segregation_energy_eV": {"r2SCAN": -0.003, "HSE06": -0.003, "PBEsol": -0.003}, "r2SCAN": {"without_the_guest": {"stacking": "cubic", "neighbours_ang": "4 Se at 2.454", "bader_charge_e": 0.84}, "neighbours_ang": "4 Se at 2.432", "move_off_the_site_ang": 0.0, "bader_charge_e": 1.11, "gap_on_a_mesh_that_misses_the_band_edges_eV": 2.22}}, {"height_ang": -4.51, "segregation_energy_eV": {"r2SCAN": 0.007}, "r2SCAN": {"without_the_guest": {"stacking": "cubic", "neighbours_ang": "4 Se at 2.454", "bader_charge_e": 0.84}, "neighbours_ang": "4 Se at 2.434", "move_off_the_site_ang": 0.0, "bader_charge_e": 1.11, "gap_on_a_mesh_that_misses_the_band_edges_eV": 2.21}}, {"height_ang": 5.32, "segregation_energy_eV": {"r2SCAN": 0.0}, "r2SCAN": {"without_the_guest": {"stacking": "cubic", "neighbours_ang": "4 Se at 2.454", "bader_charge_e": 0.84}, "neighbours_ang": "4 Se at 2.434", "move_off_the_site_ang": 0.0, "bader_charge_e": 1.11, "gap_on_a_mesh_that_misses_the_band_edges_eV": 2.22}}, {"height_ang": -7.78, "role": "the reference", "stands_at_eV": 0.006, "r2SCAN": {"without_the_guest": {"stacking": "cubic", "neighbours_ang": "4 Se at 2.454", "bader_charge_e": 0.84}, "neighbours_ang": "4 Se at 2.434", "move_off_the_site_ang": 0.0, "bader_charge_e": 1.11, "gap_on_a_mesh_that_misses_the_band_edges_eV": 2.22}}], "clean_fault_r2SCAN": {"energy_mJ_per_m2": 9.2, "expansion_along_the_normal_ang": 0.012, "volume_for_each_site_ang3": 22.76}, "perfect_crystal_r2SCAN": {"space_group": "F-43m (216)", "unstrained_cell_to_which_the_indices_refer": {"a_ang": 5.667, "b_ang": 5.667, "c_ang": 5.667, "alpha": 90.0, "beta": 90.0, "gamma": 90.0}, "bulk_modulus_at_fixed_shape_and_sites_GPa": 65, "unstrained_gap_eV": 1.88}, "structures_r2SCAN": {"about": "The atoms are those nearest the guest, in Å from it, with z along the fault's normal.", "cell_ang": [[12.021, -6.94, 0.0], [0.0, 13.88, 0.0], [0.0, 0.0, 32.739]], "at_a_height_of_-1.23_ang": ["Ga 0.000 0.000 0.000", "Se 1.986 1.147 -0.818", "Se -0.001 -2.294 -0.818", "Se -1.987 1.147 -0.818", "Se -0.001 0.000 2.437", "Zn 4.036 -0.033 0.024", "Zn 2.046 -3.478 0.024", "Zn 1.989 3.513 0.024", "Zn -2.047 -3.479 0.024", "Zn -4.036 -0.033 0.024", "Zn -1.990 3.512 0.024", "Zn 1.990 1.150 -3.331", "Zn 2.044 1.181 3.288", "Zn -0.001 -2.298 -3.331", "Zn -0.001 -2.360 3.288", "Zn -1.991 1.150 -3.331", "Zn -2.045 1.181 3.288"], "at_the_reference": ["Ga 0.000 0.000 0.000", "Se 0.000 0.000 2.431", "Se 1.986 1.147 -0.816", "Se 0.000 -2.294 -0.816", "Se -1.987 1.147 -0.816", "Zn 1.990 3.512 0.020", "Zn 4.036 -0.032 0.020", "Zn -2.046 -3.479 0.020", "Zn 2.046 -3.479 0.020", "Zn -4.036 -0.032 0.020", "Zn -1.990 3.512 0.020", "Zn -2.046 -1.181 3.279", "Zn 2.045 -1.181 3.279", "Zn 0.000 2.363 3.280", "Zn 1.990 1.150 -3.329", "Zn 0.000 -2.298 -3.329", "Zn -1.991 1.150 -3.328"]}, "run_times": ["r²SCAN relaxation of the perfect crystal, in the DFT code (2 atoms): 9 s on 8 vCPUs (AMD EPYC).", "r²SCAN relaxation of a fault, with single points of it and of the perfect crystal, in the DFT code, 2 runs (20 to 44 atoms): 309 to 900 s each on 16 vCPUs (Intel Xeon).", "a search of a guest's sites and forms on the learned potential PET-MAD (240 atoms): 99 s on 16 vCPUs (Intel Xeon).", "r²SCAN runs of the wide cell without a guest, in the DFT code, 2 runs (240 atoms): 147 to 770 s each on 16 vCPUs (Intel Xeon).", "r²SCAN relaxation and single point of a guest at one site, in the DFT code, 5 runs (240 atoms): 1,332 to 1,746 s each on 16 vCPUs (AMD EPYC, Intel Xeon).", "HSE06 single points on r²SCAN's structures, in the DFT code (240 atoms): 4,355 s on 32 vCPUs (AMD EPYC 9755).", "PBEsol search for the perfect crystal's volume, in the DFT code (2 atoms): 4 s on 8 vCPUs (AMD EPYC).", "PBEsol single points on r²SCAN's structures, in the DFT code, 3 runs (240 atoms): 311 to 755 s each on 16 vCPUs (AMD EPYC 9755, Intel Xeon)."]}